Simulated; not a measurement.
{"formula": "Gd6H2C3O", "space_group": "C2/m", "property": "Bader charges", "method": {"name": "r²SCAN, with Bader's analysis of the density", "program": "our DFT code", "known_error": "In our tests on over 100 crystals, our DFT code's and VASP's mean charges of an element differed by 0.01 e in the median, and by about 0.3 e at most, in perchlorates, where our DFT code's match a calculation with all the electrons."}, "notes": ["Sites are numbered by element in the order of the structure's list, and are given only where an element's atoms differ by 0.05 e or more.", "A Bader charge is not an oxidation state: in a salt it's usually smaller, and in an alloy it also counts how the atoms share the space.", "Our own script averages the atoms' charges, and gives any maximum of the density on a bond between two like atoms of a non-metal or metalloid to those atoms.", "Electrons between the atoms, as in an electride, count as an atom's unless the density has a maximum there.", "The remaining notes are on the crystal's structure and ground state.", "r²SCAN can choose the wrong magnetic order in a metal."], "structure": {"cell": {"a": 15.512, "b": 3.624, "c": 7.181, "beta": 102.21}, "sites": [["Gd", "4i", 0.1638, 0, 0.0959], ["Gd", "4i", 0.1665, 0, 0.5679], ["Gd", "4i", 0.4955, 0, 0.7511], ["H", "4i", 0.3366, 0, 0.1765], ["C", "2a", 0, 0, 0], ["C", "4i", 0.3341, 0, 0.6662], ["O", "2c", 0, 0, 0.5]], "relaxed_in": "r²SCAN", "starting_structure": "a guess, made by putting other elements into another crystal's structure, and relaxing or resizing it with learned potentials"}, "values": {"mean_charges_e": {"Gd": 1.57, "H": -0.79, "C": -2.12, "O": -1.48}, "charges_of_unlike_sites_e": {"Gd1": 1.46, "Gd2": 1.57, "Gd3": 1.67}, "mean_basin_volumes_Å3": {"Gd": 17.8, "H": 10.6, "C": 18.3, "O": 14.6}}, "ground_state": {"method": "r²SCAN", "program": "our DFT code", "energy_above_hull_meV_per_atom": 9, "magnetic_order": "ferromagnetic"}, "run_times": {"this_property": ["Our DFT code, r²SCAN single point with Bader charges (12 atoms, 540 k-points, spin-polarised): 58 s on 16 vCPUs (AMD EPYC)."]}}